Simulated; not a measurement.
{"formula": "MgSnP14", "space_group": "Pnma", "property": "elastic stiffness", "method": {"name": "r²SCAN, from the stresses under strains of about 1% with the atoms relaxed, at 0 K", "program": "dft", "known_error": "In our tests of r²SCAN on semiconductors and insulators without moments, the bulk modulus was typically 6% from the measured one (167 crystals), and the shear modulus 4%, mostly too high (57)."}, "notes": ["The constants are the independent ones, in Voigt's notation, with x along a and y in the plane of a and b.", "The first three moduli are a polycrystal's, as Hill's means of Reuss's and Voigt's bounds, and they give the sound speeds and the Debye temperature. The hydrostatic bulk modulus is a single crystal's, in the limit of zero pressure. The minimum conductivity is Cahill's estimate of what vibrations alone would carry in the same solid fully disordered, at high temperature, and isn't the crystal's.", "An elastically stable crystal can still have unstable vibrations.", "The values leave out spin–orbit coupling.", "The remaining notes are on the crystal's structure and ground state.", "The gap in r²SCAN is typically 20 to 30% too narrow, by our tests."], "caution": "Some of these results are doubtful; see the notes after them.", "values": {"bulk_modulus_GPa": 25.3, "shear_modulus_GPa": 15.2, "young_modulus_GPa": 38.0, "poisson_ratio": 0.25, "elastically_stable": true, "elastic_constants_GPa": {"C11": 26.3, "C12": 7.1, "C13": 7.4, "C22": 173, "C23": 15.9, "C33": 33.9, "C44": 16.6, "C55": 11.1, "C66": 4.8}, "density_g_per_cm3": 2.66, "hydrostatic_bulk_modulus_GPa": 18.1, "bulk_modulus_bounds_GPa": [18.1, 32.6], "shear_modulus_bounds_GPa": [10.3, 20.0], "universal_anisotropy_index": 5.5, "bulk_over_shear_modulus": 1.67, "young_moduli_along_x_y_z_GPa": [24.6, 165, 30.7], "linear_compressibilities_along_x_y_z_per_TPa": [31.3, 2.53, 21.5], "longitudinal_sound_speed_km_per_s": 4.14, "transverse_sound_speed_km_per_s": 2.39, "mean_sound_speed_km_per_s": 2.65, "debye_temperature_K": 280, "minimum_lattice_thermal_conductivity_W_per_m_K": 0.62}, "structure": {"cell": {"a": 13.212, "b": 9.82, "c": 11.087}, "sites": [["Mg", "4c", 0.1786, 0.25, 0.0055], ["Sn", "4c", 0.3327, 0.25, 0.3997], ["P", "4c", 0.0285, 0.25, 0.1624], ["P", "4c", 0.0905, 0.25, 0.6072], ["P", "4c", 0.3276, 0.25, 0.1573], ["P", "4c", 0.4512, 0.25, 0.7769], ["P", "8d", 0.0244, 0.5763, 0.1529], ["P", "8d", 0.0602, 0.0819, 0.2882], ["P", "8d", 0.0809, 0.5788, 0.5908], ["P", "8d", 0.1391, 0.0477, 0.8652], ["P", "8d", 0.1799, 0.0762, 0.6759]], "relaxed_in": "r²SCAN", "starting_structure": "a guess, made by putting other elements into another crystal's structure, and relaxing or resizing it with learned potentials"}, "ground_state": {"method": "r²SCAN", "program": "dft", "energy_above_hull_meV_per_atom": 6, "magnetic_order": "none"}, "notes_on_the_results": {"notes": ["The crystal is so anisotropic that its polycrystal's moduli are only a rough guide."]}, "run_times": {"this_property": ["r²SCAN relaxation in a fixed cell for the elastic constants, 7 runs (64 atoms, 3×3×3 k-mesh): from 54 s (4 steps) to 2.4 min (7 steps) on 16 vCPUs, summing to 9.3 min."]}}